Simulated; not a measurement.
{"formula": "Cs2Sn2Se5", "space_group": "C2/c", "property": "Bader charges", "method": {"name": "r²SCAN+rVV10, with Bader's analysis of the density", "program": "our DFT code", "known_error": "In our tests on over 100 crystals, our DFT code's and VASP's mean charges of an element differed by 0.01 e in the median, and by about 0.3 e at most, in perchlorates, where our DFT code's match a calculation with all the electrons."}, "notes": ["Sites are numbered by element in the order of the structure's list, and are given only where an element's atoms differ by 0.05 e or more.", "A Bader charge is not an oxidation state: in a salt it's usually smaller, and in an alloy it also counts how the atoms share the space.", "Our own script averages the atoms' charges, and gives any maximum of the density on a bond between two like atoms of a non-metal or metalloid to those atoms.", "The values leave out spin–orbit coupling.", "The remaining notes are on the crystal's structure and ground state.", "The gap in r²SCAN+rVV10 is typically 20 to 30% too narrow, by our tests."], "structure": {"cell": {"a": 11.655, "b": 8.73, "c": 12.41, "beta": 108.83}, "sites": [["Cs", "8f", 0.2335, 0.1741, 0.3235], ["Sn", "8f", 0.0973, 0.3516, 0.9433], ["Se", "4e", 0, 0.7991, 0.25], ["Se", "8f", 0.0084, 0.3682, 0.1104], ["Se", "8f", 0.1854, 0.0651, 0.0317]], "relaxed_in": "r²SCAN+rVV10", "starting_structure": "a guess, made by putting other elements into another crystal's structure, and relaxing or resizing it with learned potentials"}, "values": {"mean_charges_e": {"Cs": 0.79, "Sn": 1.28, "Se": -0.83}, "charges_of_unlike_sites_e": {"Se1": -0.77, "Se2": -0.84, "Se3": -0.84}, "mean_basin_volumes_Å3": {"Cs": 37.0, "Sn": 19.6, "Se": 37.1}}, "ground_state": {"method": "r²SCAN+rVV10", "program": "our DFT code", "energy_above_hull_meV_per_atom": 0, "magnetic_order": "none"}, "run_times": {"this_property": ["Our DFT code, r²SCAN+rVV10 single point with Bader charges (18 atoms, 75 k-points): 25 s on 16 vCPUs (Intel Xeon)."]}}